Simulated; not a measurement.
{"series": "Adsorption of single atoms on α-cristobalite SiO₂(101) with 4.9 NH₂ per nm²", "what_changes": "the element", "about": "These values are gathered from the members' own records, and the series may have further members that aren't given here. A pair of members is compared in the methods that have both. The methods disagree on it if two put it in opposite orders, each by more than any stated margin, and it's otherwise too close to tell if one is within that margin. Signs are counted likewise. A percentage is null where the mean size is within the margin. Agreement between methods doesn't show that they're right.", "quantities": [{"quantity": "adsorption energy, in eV", "methods_and_checks": ["Plane-wave PAW DFT, with one adsorbate in a periodic slab's cell. A learned potential proposed the poses, r²SCAN+rVV10 relaxed the best, and the other functionals took its lowest structure, which they relaxed again on metals and left as it was elsewhere, so another form may be lower in them. Each value is for the lowest structure found in which the adsorbate stays whole, counted from the clean slab and the free adsorbate, and is negative for binding. A member that reacted in every start, or in effect in its lowest structure, is missing. Reactions weren't searched for and no barrier was calculated, so a member with no remark on a lower product may be only metastable too. Members can also differ in their cell, as each one's coverage shows, and unlike surfaces in their slab's thickness and in how fully they're ended."], "members": [{"member": "H", "note": "0.6 per nm²; no bond to the surface; counted from a metastable form of the clean slab; its class is unchecked against measurements", "r²SCAN+rVV10": -0.1, "rev-vdW-DF2": -0.09, "RPBE-D3": -0.06, "HSE06-D3": -0.03, "ωB97M-V": 0.03}, {"member": "N", "note": "0.6 per nm²; N bonded to the surface's N at 1.43 Å, hydrogen-bonded; counted from a metastable form of the clean slab; the search also met a lower product of a reaction, at -2.42 eV in r²SCAN+rVV10; its class is unchecked against measurements", "r²SCAN+rVV10": -0.32, "rev-vdW-DF2": -0.64, "RPBE-D3": -0.5, "HSE06-D3": -0.39, "ωB97M-V": -0.18}, {"member": "O", "note": "0.6 per nm²; O bonded to the surface's N at 1.40 Å, hydrogen-bonded; counted from a metastable form of the clean slab; the search also met a lower product of a reaction, at -3.17 eV in r²SCAN+rVV10; its class is unchecked against measurements", "r²SCAN+rVV10": -2.05, "rev-vdW-DF2": -2.4, "RPBE-D3": -2.06, "HSE06-D3": -1.94, "ωB97M-V": -1.95}, {"member": "F", "note": "0.6 per nm²; F bonded to the surface's Si at 1.65 Å; counted from a metastable form of the clean slab; the search also met a lower product of a reaction, at -1.82 eV in r²SCAN+rVV10; its class is unchecked against measurements", "r²SCAN+rVV10": -1.8, "rev-vdW-DF2": -1.89, "RPBE-D3": -1.58, "HSE06-D3": -1.43, "ωB97M-V": -1.41}, {"member": "Cl", "note": "0.6 per nm²; Cl partly bonded to the surface's N at 2.46 Å; counted from a metastable form of the clean slab; its class is unchecked against measurements", "r²SCAN+rVV10": -0.95, "rev-vdW-DF2": -0.99, "RPBE-D3": -0.93, "HSE06-D3": -0.82, "ωB97M-V": -0.6}], "agreement": {"margin": 0.05, "all methods": {"on_each_member's_sign": {"agree": 4, "disagree": 0, "too_close_to_tell": 1}, "on_each_pair's_order": {"agree": 10, "disagree": 0}}, "rev-vdW-DF2 against r²SCAN+rVV10": {"on_each_member's_sign": {"agree": 5, "disagree": 0}, "on_each_pair's_order": {"agree": 10, "disagree": 0}, "mean_difference": -0.158, "mean_absolute_difference_as_percent_of_the_mean_size": 15.5, "mean_absolute_difference_in_changes_between_members_as_percent_of_their_mean_size": 18.6}, "RPBE-D3 against r²SCAN+rVV10": {"on_each_member's_sign": {"agree": 5, "disagree": 0}, "on_each_pair's_order": {"agree": 10, "disagree": 0}, "mean_difference": 0.018, "mean_absolute_difference_as_percent_of_the_mean_size": 9.0, "mean_absolute_difference_in_changes_between_members_as_percent_of_their_mean_size": 15.8}, "HSE06-D3 against r²SCAN+rVV10": {"on_each_member's_sign": {"agree": 4, "disagree": 0, "too_close_to_tell": 1}, "on_each_pair's_order": {"agree": 10, "disagree": 0}, "mean_difference": 0.122, "mean_absolute_difference_as_percent_of_the_mean_size": 14.4, "mean_absolute_difference_in_changes_between_members_as_percent_of_their_mean_size": 17.5}, "ωB97M-V against r²SCAN+rVV10": {"on_each_member's_sign": {"agree": 4, "disagree": 0, "too_close_to_tell": 1}, "on_each_pair's_order": {"agree": 10, "disagree": 0}, "mean_difference": 0.222, "mean_absolute_difference_as_percent_of_the_mean_size": 21.3, "mean_absolute_difference_in_changes_between_members_as_percent_of_their_mean_size": 14.9}}}]}